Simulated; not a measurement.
{"material": "I4/m Nb₄N₅(100) on P4₂/mnm GeO₂(100)", "family": "metals on semiconductors and insulators", "design": {"substrate": "GeO2", "film": "Nb4N5", "fit": 1}, "method": "One abrupt interface between two stoichiometric slabs in vacuum, at 0 K, with the film strained to the substrate. Indices are on the axes of each space group's standard setting. Each crystal was relaxed beforehand in r²SCAN+rVV10 in VASP. The learned potential PET-MAD ranked its faces and endings, and with D3 chose the arrangement, and but for magnetic metals and some other magnets set the film's thinning and inner displacements and each slab's far face, which DFT holds as they are. r²SCAN+rVV10 in our DFT code (PAW, 480 eV, dipole correction) relaxed up to 6 Å on each side of the interface, and the same atoms of each slab alone, for up to three pairs of endings. The values are those of the pair with the highest work of separation less the cost of its two cuts, which is the potential's less what the bare slabs gain in DFT. Band edges are those of the unstrained bulk crystals in HSE06, plus any spin–orbit shift from r²SCAN in VASP, lined up by the atoms' potentials in each slab's middle, and followed to the interface along any field there.", "check_against_measurements": {"summary": "The barriers were compared with published measurements on 249 pairs, whatever face was measured and with a pair's two barriers related by its measured gap, and were 0.45 eV off for electrons and 0.53 for holes (root mean square), with the largest misses on wide gaps. Their differences between two substrates under one metal beat predicting none, though for electrons only narrowly without the gaps of over 5 eV, but those between two metals on one substrate didn't: they were 0.44 eV off against 0.38, though 70% of those measured at 0.2 eV or more had the right sign. The works were compared with those of 62 pairs, mostly from liquid drops on ceramics or glass and then raised by 28% (the median by which the solid metals' calculated surface energies exceed their liquids' measured surface tensions), and were 0.76 J/m² too high on average, most of all on nitrides, SiC and diamond, and their differences were worse than predicting none (1.04 against 0.54 J/m²). The dipole is unchecked. Where two metals' barriers were calculated to differ by 0.65 eV or more, the measured difference was typically a third of that, so a ranking of metals is the calculation's, and may not hold in real contacts. The 25 electron barriers that were calculated at 0.6 eV or less, with 1.5 eV or more for holes, were 0.5 eV too low on average. About a fifth of the library was added after this comparison: most of its magnets, ordered alloys and semimetals, every crystal of over 24 atoms, and those with Pr, Nd or a noble gas. Eleven electron barriers with those metals, seven of them Cr's, were then 0.77 eV off, or 0.43 without Cr on BN, which was 2.2 eV too low. Three more were stopped unfinished.", "properties": {"electron barrier": {"bar": "missed, with an error in a change of substrate of 0.63 eV, against a bar of 0.40 and 1.31 for predicting no change", "least_change_taken_as_resolved": "0.65 eV"}, "hole barrier": {"bar": "missed, with an error in a change of substrate of 0.80 eV, against a bar of 0.40 and 1.71 for predicting no change", "least_change_taken_as_resolved": "0.8 eV"}}, "failed": {"a barrier's change between two metals on one substrate": "an error of 0.44 eV, against a bar of 0.40 and 0.38 for predicting no change", "work of separation": "an error in a change of 1.04 J/m², against a bar of 0.45 and 0.54 for predicting no change"}}, "known_limit": "Against measurements of liquid metals on crystals with a gap, this method's works of separation did worse than predicting no change. They are those of ideal, clean faces, and can be many times the measured ones, above all on diamond, SiC and nitrides.", "warnings": ["Nothing tests how far the two crystals would react in time, or whether this interface could be grown. Other faces, endings or oxygen contents can give very different values."], "caution": "Some of these results are doubtful; see the notes after them.", "substrate": {"formula": "GeO2", "space_group": "P4_2/mnm", "lattice_lengths_A": [4.4, 4.4, 2.875], "face": "(100)", "cells_in_the_ending": 1, "outer_planes_before_relaxing": "O, Ge at 0.9 Å, O at 1.7 Å, O at 2.2 Å", "on_the_relaxed_bare_face": "each element's outermost atom lies at a depth of 0.0 Å for O and 1.0 Å for Ge", "hse06_gap_eV": 3.75, "r2scan_rvv10_gap_without_spin_orbit_coupling_eV": 2.51, "spin_orbit_coupling_included": true, "bare_ionisation_energy_eV": 9.57, "bare_electron_affinity_eV": 5.82}, "film": {"formula": "Nb4N5", "space_group": "I4/m", "lattice_lengths_A": [6.866, 6.866, 4.275], "face": "(100)", "cells_in_the_ending": 1, "outer_planes_before_relaxing": "NbN, NbN at 0.8 Å, NbN at 1.4 Å, NbN at 2.1 Å", "on_the_relaxed_bare_face": "each element's outermost atom lies at a depth of 0.0 Å for N and 0.3 Å for Nb", "note": "The lattice lengths are the unstrained crystal's, and the bare levels the strained film's.", "bare_work_function_eV": 3.1}, "fit": "2 cells of Nb₄N₅(100) on 5 of GeO₂(100), with [001] along [010], in 63.2 Å² and 192 atoms; the film is strained by +4.7% and +2.9% in the plane and −1.8% along its normal", "values": {"electron_barrier_eV": -0.32, "hole_barrier_eV": 4.07, "work_of_separation_J_per_m2": 1.77, "shortest_distance_across_A": 2.12, "interface_dipole_eV": -2.41}, "standard_errors": {"electron_barrier_eV": 0.32, "hole_barrier_eV": 0.32, "interface_dipole_eV": 0.32}, "definitions": {"electron_barrier_eV": "The substrate's conduction edge less the Fermi level.", "hole_barrier_eV": "The Fermi level less the substrate's valence edge.", "work_of_separation_J_per_m2": "The energy to part the interface into two relaxed slabs, with the film still strained.", "shortest_distance_across_A": "The shortest distance between an atom of the substrate and one of the film.", "interface_dipole_eV": "How far joining raises the film's levels against the substrate's, from where a common vacuum level puts them.", "standard_errors": "Rough allowances for tied endings, a field in a slab, charge in r²SCAN's bands or a semimetal's gap on the k-mesh. They aren't statistical, and leave out the method's own error."}, "search": ["the learned potential PET-MAD, with D3's dispersion, relaxed 48 placings of 3 pairs of endings, and has a work of separation of 1.41 J/m² for this one", "GeO₂ ends, before relaxing and in one cell of its face, in O, Ge at 0.9 Å, O at 1.7 Å, O at 2.2 Å", "Nb₄N₅ ends, before relaxing and in one cell of its face, in NbN, NbN at 0.8 Å, NbN at 1.4 Å, NbN at 2.1 Å"], "other_endings": ["in the same DFT with Nb₄N₅ ending in NbN, NbN at 0.8 Å, N at 1.5 Å, NbN at 2.2 Å, which ranks 0.64 J/m² behind: electron barrier −0.42 eV, hole barrier 4.17 eV, dipole −2.41 eV and work of separation 1.39 J/m², with a bare work function of 3.00 eV for Nb₄N₅ and Nb–O nearest across (its joined cell's furthest atom, of O, moved 1.71 Å; less sure, for charge in r²SCAN's own bands, a negative barrier, a rearranged joined cell and the start of a reaction or of mixing)", "in the same DFT with Nb₄N₅ ending in N, NbN at 0.7 Å, NbN at 1.4 Å, NbN at 2.0 Å, which ranks 1.47 J/m² behind: electron barrier −0.20 eV, hole barrier 3.95 eV, dipole −1.05 eV and work of separation 0.35 J/m², with a bare work function of 4.57 eV for Nb₄N₅ and N–O nearest across (its joined cell's furthest atom, of N, moved 0.47 Å; less sure, for charge in r²SCAN's own bands and a negative barrier)"], "bonding": "shortest distance across 2.12 Å (Nb–O, the film's atom first); contacts within 1.17 times their covalent radii and 0.7 Å of both atoms' shortest: Nb–O 6.3 per nm² at 2.12–2.22 Å", "structure": {"cell_A": [[0.0, 4.4, 0.0], [-14.376, 0.0, 0.0], [0.0, 0.0, 46.08]], "symbols": "O Ge O O Ge O O Ge O O Ge O O Ge O O Ge O O Ge O O Ge O O Ge O O Ge O O Ge O O Ge O O Ge O O Ge O O Ge O O Ge O O Ge O O Ge O O Ge O O Ge O O Ge O O Ge O O Ge O O Ge O O Ge O O Ge O O Ge O O Ge O O Ge O O Ge O O Ge O O Ge O O Ge O O Ge O O Ge O O Ge O O Ge O O Ge O O Ge O O Ge O N N Nb N Nb Nb N Nb N N N Nb N Nb Nb N Nb N N N Nb N Nb Nb N Nb N N N Nb N Nb Nb N Nb N N N Nb N Nb Nb N Nb N N N Nb N Nb Nb N Nb N N N Nb N Nb Nb N Nb N N N Nb N Nb Nb N Nb N", "substrate_atoms": 120, "positions_from_the_learned_potential_A": [[-11.5, 1.6, 7.11], [-10.06, 2.12, 8.08], [-11.5, 3.2, 8.85], [-10.06, 0.92, 9.47], [-11.5, 0.0, 10.28], [-10.06, 3.54, 11.12], [-11.5, 1.34, 11.63], [-10.06, 2.2, 12.48], [-11.5, 3.06, 13.34], [-10.06, 0.86, 13.83], [-11.5, 0.0, 14.68], [-10.06, 3.54, 15.54], [-11.5, 1.34, 16.03], [-10.06, 2.2, 16.88], [-11.5, 3.06, 17.74], [-10.06, 0.86, 18.23], [-11.5, 0.0, 19.08], [-10.06, 3.56, 19.99], [-11.5, 1.34, 20.5], [-10.06, 2.22, 21.28], [-11.5, 3.1, 22.17], [-10.05, 1.0, 22.75], [-11.47, 4.37, 23.46], [-10.08, 3.86, 24.58], [-8.63, 1.6, 7.11], [-7.19, 2.12, 8.08], [-8.63, 3.2, 8.85], [-7.19, 0.92, 9.47], [-8.63, 0.0, 10.28], [-7.19, 3.54, 11.12], [-8.63, 1.34, 11.63], [-7.19, 2.2, 12.48], [-8.63, 3.06, 13.34], [-7.19, 0.86, 13.83], [-8.63, 0.0, 14.68], [-7.19, 3.54, 15.54], [-8.63, 1.34, 16.03], [-7.19, 2.2, 16.88], [-8.63, 3.06, 17.74], [-7.19, 0.86, 18.23], [-8.63, 0.0, 19.08], [-7.19, 3.56, 19.98], [-8.62, 1.34, 20.49], [-7.19, 2.22, 21.27], [-8.62, 3.11, 22.18], [-7.19, 1.02, 22.76], [-8.62, 4.33, 23.51], [-7.08, 3.78, 24.47], [-5.75, 1.6, 7.11], [-4.31, 2.12, 8.08], [-5.75, 3.2, 8.85], [-4.31, 0.92, 9.47], [-5.75, 0.0, 10.28], [-4.31, 3.54, 11.12], [-5.75, 1.34, 11.63], [-4.31, 2.2, 12.48], [-5.75, 3.06, 13.34], [-4.31, 0.86, 13.83], [-5.75, 0.0, 14.68], [-4.31, 3.54, 15.54], [-5.75, 1.34, 16.03], [-4.31, 2.2, 16.88], [-5.75, 3.06, 17.74], [-4.31, 0.86, 18.23], [-5.75, 0.0, 19.08], [-4.31, 3.56, 19.98], [-5.75, 1.33, 20.5], [-4.31, 2.23, 21.26], [-5.74, 3.11, 22.14], [-4.3, 1.01, 22.76], [-5.74, 4.4, 23.4], [-4.38, 3.84, 24.55], [-2.88, 1.6, 7.11], [-1.44, 2.12, 8.08], [-2.88, 3.2, 8.85], [-1.44, 0.92, 9.47], [-2.88, 0.0, 10.28], [-1.44, 3.54, 11.12], [-2.88, 1.34, 11.63], [-1.44, 2.2, 12.48], [-2.88, 3.06, 13.34], [-1.44, 0.86, 13.83], [-2.88, 0.0, 14.68], [-1.44, 3.54, 15.54], [-2.88, 1.34, 16.03], [-1.44, 2.2, 16.88], [-2.88, 3.06, 17.74], [-1.44, 0.86, 18.23], [-2.88, 0.0, 19.08], [-1.44, 3.56, 19.98], [-2.88, 1.34, 20.48], [-1.44, 2.22, 21.27], [-2.89, 3.12, 22.17], [-1.45, 1.02, 22.72], [-2.89, 4.35, 23.49], [-1.46, 3.87, 24.51], [-0.0, 1.6, 7.11], [-12.94, 2.12, 8.08], [-14.38, 3.2, 8.85], [-12.94, 0.92, 9.47], [-14.38, 0.0, 10.28], [-12.94, 3.54, 11.12], [-0.0, 1.34, 11.63], [-12.94, 2.2, 12.48], [0.0, 3.06, 13.34], [-12.94, 0.86, 13.83], [0.0, 0.0, 14.68], [-12.94, 3.54, 15.54], [0.0, 1.34, 16.03], [-12.94, 2.2, 16.88], [0.0, 3.06, 17.74], [-12.94, 0.86, 18.23], [0.0, 0.0, 19.08], [-12.94, 3.56, 19.98], [-14.37, 1.34, 20.49], [-12.94, 2.22, 21.27], [-0.0, 3.11, 22.15], [-12.94, 1.0, 22.79], [-0.04, 4.37, 23.43], [-12.95, 3.73, 24.45], [-10.07, 3.66, 38.97], [-0.85, 1.45, 38.36], [-1.05, 3.64, 38.24], [-13.24, 3.65, 37.96], [-13.33, 1.44, 37.52], [-11.16, 3.65, 37.47], [-11.17, 1.45, 37.12], [-1.8, 1.45, 36.44], [-1.87, 3.64, 36.45], [-13.99, 1.44, 35.77], [-11.72, 3.65, 35.14], [-11.73, 1.45, 34.98], [-2.57, 1.44, 34.34], [-2.51, 3.65, 34.33], [-0.47, 1.44, 33.86], [-0.37, 3.65, 33.72], [-12.52, 3.65, 33.1], [-12.73, 1.44, 33.06], [-10.48, 3.64, 32.41], [-1.04, 1.44, 31.77], [-1.26, 3.63, 31.72], [-13.42, 3.64, 31.11], [-13.29, 1.45, 30.99], [-11.31, 3.64, 30.49], [-11.22, 1.44, 30.47], [-2.05, 1.46, 29.84], [-1.96, 3.65, 29.73], [-14.12, 1.44, 29.12], [-11.85, 3.65, 28.26], [-11.92, 1.45, 28.35], [-2.62, 1.43, 27.63], [-2.47, 3.62, 27.86], [-0.46, 1.44, 27.38], [-0.5, 3.63, 27.11], [-13.02, 3.63, 26.58], [-12.95, 1.44, 26.44], [-2.88, 3.66, 38.97], [-8.04, 1.45, 38.36], [-8.24, 3.64, 38.24], [-6.05, 3.65, 37.96], [-6.14, 1.44, 37.52], [-3.97, 3.65, 37.47], [-3.99, 1.45, 37.12], [-8.99, 1.45, 36.44], [-9.05, 3.64, 36.45], [-6.8, 1.44, 35.77], [-4.53, 3.65, 35.14], [-4.55, 1.45, 34.98], [-9.76, 1.44, 34.34], [-9.7, 3.65, 34.33], [-7.66, 1.44, 33.86], [-7.56, 3.65, 33.72], [-5.33, 3.65, 33.1], [-5.54, 1.44, 33.06], [-3.29, 3.64, 32.41], [-8.23, 1.44, 31.77], [-8.45, 3.63, 31.72], [-6.23, 3.65, 31.1], [-6.09, 1.46, 30.97], [-4.12, 3.63, 30.46], [-4.04, 1.43, 30.42], [-9.25, 1.46, 29.86], [-9.16, 3.65, 29.74], [-6.92, 1.46, 29.11], [-4.67, 3.67, 28.17], [-4.72, 1.49, 28.27], [-9.81, 1.45, 27.67], [-9.65, 3.65, 27.86], [-7.65, 1.48, 27.38], [-7.72, 3.66, 27.11], [-5.88, 3.65, 26.47], [-5.81, 1.47, 26.37]], "relaxed_positions_A": [[-11.5, 1.6, 7.11], [-10.06, 2.12, 8.08], [-11.5, 3.2, 8.85], [-10.06, 0.92, 9.47], [-11.5, 0.0, 10.28], [-10.06, 3.54, 11.12], [-11.5, 1.34, 11.63], [-10.06, 2.2, 12.48], [-11.5, 3.06, 13.34], [-10.06, 0.86, 13.83], [-11.5, 0.0, 14.68], [-10.06, 3.54, 15.54], [-11.5, 1.34, 16.03], [-10.06, 2.2, 16.88], [-11.5, 3.06, 17.74], [-10.06, 0.86, 18.23], [-11.5, 0.0, 19.08], [-10.06, 3.54, 19.97], [-11.5, 1.33, 20.5], [-10.06, 2.19, 21.33], [-11.5, 3.15, 22.15], [-10.13, 1.02, 22.87], [-11.52, 4.37, 23.52], [-10.79, 3.89, 25.05], [-8.63, 1.6, 7.11], [-7.19, 2.12, 8.08], [-8.63, 3.2, 8.85], [-7.19, 0.92, 9.47], [-8.63, 0.0, 10.28], [-7.19, 3.54, 11.12], [-8.63, 1.34, 11.63], [-7.19, 2.2, 12.48], [-8.63, 3.06, 13.34], [-7.19, 0.86, 13.83], [-8.63, 0.0, 14.68], [-7.19, 3.54, 15.54], [-8.63, 1.34, 16.03], [-7.19, 2.2, 16.88], [-8.63, 3.06, 17.74], [-7.19, 0.86, 18.23], [-8.63, 0.0, 19.08], [-7.2, 3.54, 19.95], [-8.63, 1.31, 20.46], [-7.2, 2.21, 21.27], [-8.63, 2.93, 22.31], [-7.09, 1.06, 22.75], [-8.54, 6.13, 23.9], [-6.75, 3.71, 24.59], [-5.75, 1.6, 7.11], [-4.31, 2.12, 8.08], [-5.75, 3.2, 8.85], [-4.31, 0.92, 9.47], [-5.75, 0.0, 10.28], [-4.31, 3.54, 11.12], [-5.75, 1.34, 11.63], [-4.31, 2.2, 12.48], [-5.75, 3.06, 13.34], [-4.31, 0.86, 13.83], [-5.75, 0.0, 14.68], [-4.31, 3.54, 15.54], [-5.75, 1.34, 16.03], [-4.31, 2.2, 16.88], [-5.75, 3.06, 17.74], [-4.31, 0.86, 18.23], [-5.75, 0.0, 19.08], [-4.31, 3.54, 19.92], [-5.75, 1.33, 20.45], [-4.31, 2.22, 21.26], [-5.72, 3.16, 22.04], [-4.29, 1.01, 22.73], [-5.73, 4.37, 23.36], [-4.23, 3.77, 24.47], [-2.88, 1.6, 7.11], [-1.44, 2.12, 8.08], [-2.88, 3.2, 8.85], [-1.44, 0.92, 9.47], [-2.88, 0.0, 10.28], [-1.44, 3.54, 11.12], [-2.88, 1.34, 11.63], [-1.44, 2.2, 12.48], [-2.88, 3.06, 13.34], [-1.44, 0.86, 13.83], [-2.88, 0.0, 14.68], [-1.44, 3.54, 15.54], [-2.88, 1.34, 16.03], [-1.44, 2.2, 16.88], [-2.88, 3.06, 17.74], [-1.44, 0.86, 18.23], [-2.88, 0.0, 19.08], [-1.44, 3.54, 19.92], [-2.88, 1.34, 20.44], [-1.44, 2.21, 21.24], [-2.88, 3.13, 22.1], [-1.46, 1.03, 22.69], [-2.87, 4.35, 23.45], [-1.47, 3.86, 24.48], [-0.0, 1.6, 7.11], [-12.94, 2.12, 8.08], [-14.38, 3.2, 8.85], [-12.94, 0.92, 9.47], [-14.38, 0.0, 10.28], [-12.94, 3.54, 11.12], [-0.0, 1.34, 11.63], [-12.94, 2.2, 12.48], [0.0, 3.06, 13.34], [-12.94, 0.86, 13.83], [0.0, 0.0, 14.68], [-12.94, 3.54, 15.54], [0.0, 1.34, 16.03], [-12.94, 2.2, 16.88], [0.0, 3.06, 17.74], [-12.94, 0.86, 18.23], [0.0, 0.0, 19.08], [-12.94, 3.54, 19.94], [-14.37, 1.33, 20.46], [-12.93, 2.22, 21.31], [-0.04, 3.14, 22.07], [-12.97, 1.02, 22.78], [-0.08, 4.36, 23.4], [-13.12, 3.64, 24.32], [-9.65, 3.68, 38.81], [-0.43, 1.48, 38.2], [-0.63, 3.67, 38.08], [-12.82, 3.68, 37.8], [-12.91, 1.47, 37.36], [-10.74, 3.68, 37.31], [-10.76, 1.48, 36.96], [-1.39, 1.47, 36.28], [-1.45, 3.67, 36.29], [-13.57, 1.47, 35.61], [-11.3, 3.68, 34.98], [-11.32, 1.47, 34.82], [-2.16, 1.47, 34.18], [-2.09, 3.67, 34.17], [-0.05, 1.47, 33.7], [0.04, 3.68, 33.56], [-12.1, 3.68, 32.94], [-12.32, 1.47, 32.9], [-10.06, 3.67, 32.26], [-0.62, 1.47, 31.61], [-0.84, 3.66, 31.56], [-13.05, 3.67, 30.94], [-12.96, 1.47, 30.83], [-10.91, 3.67, 30.4], [-10.82, 1.47, 30.19], [-1.48, 1.49, 29.61], [-1.59, 3.68, 29.57], [-13.67, 1.48, 28.95], [-11.4, 3.67, 28.13], [-11.37, 1.47, 28.07], [-2.23, 1.45, 27.33], [-1.96, 3.64, 27.66], [-0.06, 1.5, 27.2], [-0.01, 3.68, 26.91], [-12.48, 3.65, 26.35], [-12.52, 1.5, 26.3], [-2.47, 3.68, 38.81], [-7.62, 1.48, 38.2], [-7.82, 3.67, 38.08], [-5.63, 3.68, 37.8], [-5.72, 1.47, 37.36], [-3.55, 3.68, 37.31], [-3.57, 1.48, 36.96], [-8.57, 1.47, 36.28], [-8.64, 3.67, 36.29], [-6.38, 1.47, 35.61], [-4.12, 3.68, 34.98], [-4.13, 1.47, 34.82], [-9.35, 1.47, 34.18], [-9.28, 3.67, 34.17], [-7.24, 1.47, 33.7], [-7.14, 3.68, 33.56], [-4.91, 3.68, 32.94], [-5.13, 1.47, 32.9], [-2.87, 3.67, 32.26], [-7.81, 1.47, 31.61], [-8.03, 3.66, 31.56], [-5.85, 3.67, 30.93], [-5.77, 1.47, 30.79], [-3.71, 3.67, 30.39], [-3.64, 1.47, 30.1], [-8.68, 1.44, 29.63], [-8.8, 3.64, 29.6], [-6.51, 1.46, 28.95], [-4.18, 3.66, 28.01], [-4.14, 1.48, 27.95], [-9.47, 1.5, 27.42], [-9.22, 3.72, 27.69], [-7.32, 1.45, 27.21], [-7.28, 3.65, 27.04], [-5.49, 3.65, 26.3], [-5.4, 1.47, 26.25]], "largest_force_eV_per_A": 0.086}, "notes_on_the_results": {"warnings": ["The Fermi level has reached r²SCAN's own conduction band, whose carriers hold it back, so the barriers are less sure. The edges are read just behind the relaxed atoms.", "A negative barrier's size isn't reliable, since the edges were corrected after the charge had settled, and the k-mesh misses the band's extremum. It means that there is little or no barrier, and that the other is about the gap.", "The joined cell has rearranged, moving an atom of Ge in GeO₂ by 1.8 Å, and another search could end elsewhere.", "The crystals have begun to react or mix, and the values include that. These atoms have lost at least half of their shortest bonds to their own crystal, and are bonded to the other: 2 O of GeO₂ (from Ge to Nb)."]}, "run_times": ["structure search with the learned potential PET-MAD and D3 (192 atoms): 462 s on 16 vCPUs (AMD EPYC).", "r²SCAN+rVV10 potentials and edges of a bulk crystal in our DFT code (6 atoms): 4 s on 16 vCPUs (AMD EPYC).", "HSE06 band edges of a bulk crystal in our DFT code (6 atoms): 5 s on 16 vCPUs (AMD EPYC).", "r²SCAN+rVV10 relaxation of a slab in our DFT code, 8 runs (72 to 192 atoms): 127 to 3,120 s each on 16 vCPUs (Intel Xeon).", "r²SCAN+rVV10 single point of a slab in our DFT code, 7 runs (72 to 192 atoms): 43 to 359 s each on 16 vCPUs (Intel Xeon)."]}